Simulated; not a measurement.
{"series": "Ordered monolayers: R–PO(OH)₂ → RPO₃H* + ½ H₂; bare Co(0001); 2.72 molecules per nm²", "what_changes": "the tail", "about": "These values are gathered from the members' own records, and the series may have further members that aren't given here. A pair of members is compared in the methods that have both. The methods disagree on it if two put it in opposite orders, each by more than any stated margin, and it's otherwise too close to tell if one is within that margin. Signs are counted likewise. A percentage is null where the mean size is within the margin. Agreement between methods doesn't show that they're right.", "quantities": [{"quantity": "the energy of the equation, per molecule, in eV", "methods_and_checks": ["Plane-wave PAW DFT in VASP 6.6.1, at 0 K with no vibrations. rev-vdW-DF2 relaxed the structures, and r²SCAN+rVV10, optB88-vdW and BEEF-vdW are single points on those. These calculations missed our marks against measured monolayers, as their changes of work function are off by 69 to 87%, mostly too negative, and their energies are unchecked. A second, harder search of 55 random layers found a packing over 0.1 eV lower for 3 of them, by up to 0.3 eV (16%). It moved their changes of work function, which depend strongly on the packing, by about 0.14 eV (12%) on average, and by up to 1.6 eV."], "members": [{"member": "R = 1H,1H,2H,2H-perfluorohexyl", "rev-vdW-DF2": -1.82, "r²SCAN+rVV10": -2.1, "optB88-vdW": -2.16, "BEEF-vdW": -1.48}, {"member": "R = 1H,1H,2H,2H-perfluorodecyl", "rev-vdW-DF2": -1.88, "r²SCAN+rVV10": -2.1, "optB88-vdW": -2.4, "BEEF-vdW": -1.68}], "agreement": {"margin": 0.1, "all methods": {"on_each_member's_sign": {"agree": 2, "disagree": 0}, "on_each_pair's_order": {"agree": 0, "disagree": 0, "too_close_to_tell": 1}}, "r²SCAN+rVV10 against rev-vdW-DF2": {"on_each_member's_sign": {"agree": 2, "disagree": 0}, "on_each_pair's_order": {"agree": 0, "disagree": 0, "too_close_to_tell": 1}, "mean_difference": -0.25, "mean_absolute_difference_as_percent_of_the_mean_size": 13.5, "mean_absolute_difference_in_changes_between_members_as_percent_of_their_mean_size": null}, "optB88-vdW against rev-vdW-DF2": {"on_each_member's_sign": {"agree": 2, "disagree": 0}, "on_each_pair's_order": {"agree": 0, "disagree": 0, "too_close_to_tell": 1}, "mean_difference": -0.43, "mean_absolute_difference_as_percent_of_the_mean_size": 23.2, "mean_absolute_difference_in_changes_between_members_as_percent_of_their_mean_size": null}, "BEEF-vdW against rev-vdW-DF2": {"on_each_member's_sign": {"agree": 2, "disagree": 0}, "on_each_pair's_order": {"agree": 0, "disagree": 0, "too_close_to_tell": 1}, "mean_difference": 0.27, "mean_absolute_difference_as_percent_of_the_mean_size": 14.6, "mean_absolute_difference_in_changes_between_members_as_percent_of_their_mean_size": null}}}, {"quantity": "the change of work function, in eV", "methods_and_checks": ["Plane-wave PAW DFT in VASP 6.6.1, at 0 K with no vibrations. rev-vdW-DF2 relaxed the structures, and r²SCAN+rVV10, optB88-vdW and BEEF-vdW are single points on those. These calculations missed our marks against measured monolayers, as their changes of work function are off by 69 to 87%, mostly too negative, and their energies are unchecked. A second, harder search of 55 random layers found a packing over 0.1 eV lower for 3 of them, by up to 0.3 eV (16%). It moved their changes of work function, which depend strongly on the packing, by about 0.14 eV (12%) on average, and by up to 1.6 eV."], "members": [{"member": "R = 1H,1H,2H,2H-perfluorohexyl", "rev-vdW-DF2": -1.13, "r²SCAN+rVV10": -1.2, "optB88-vdW": -1.08, "BEEF-vdW": -0.96}, {"member": "R = 1H,1H,2H,2H-perfluorodecyl", "rev-vdW-DF2": -0.8, "r²SCAN+rVV10": -0.92, "optB88-vdW": -0.76, "BEEF-vdW": -0.62}], "agreement": {"margin": 0.3, "all methods": {"on_each_member's_sign": {"agree": 2, "disagree": 0}, "on_each_pair's_order": {"agree": 0, "disagree": 0, "too_close_to_tell": 1}}, "r²SCAN+rVV10 against rev-vdW-DF2": {"on_each_member's_sign": {"agree": 2, "disagree": 0}, "on_each_pair's_order": {"agree": 0, "disagree": 0, "too_close_to_tell": 1}, "mean_difference": -0.095, "mean_absolute_difference_as_percent_of_the_mean_size": 9.8, "mean_absolute_difference_in_changes_between_members_as_percent_of_their_mean_size": 15.2}, "optB88-vdW against rev-vdW-DF2": {"on_each_member's_sign": {"agree": 2, "disagree": 0}, "on_each_pair's_order": {"agree": 1, "disagree": 0}, "mean_difference": 0.045, "mean_absolute_difference_as_percent_of_the_mean_size": 4.7, "mean_absolute_difference_in_changes_between_members_as_percent_of_their_mean_size": 3.0}, "BEEF-vdW against rev-vdW-DF2": {"on_each_member's_sign": {"agree": 2, "disagree": 0}, "on_each_pair's_order": {"agree": 1, "disagree": 0}, "mean_difference": 0.175, "mean_absolute_difference_as_percent_of_the_mean_size": 18.1, "mean_absolute_difference_in_changes_between_members_as_percent_of_their_mean_size": 3.0}}}]}